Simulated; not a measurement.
{"title": "B dissolved in Hf, between its sites and at its vacancies", "series": ["B in elemental metals, at vacancies", "B in elemental metals, between the sites", "Light impurities in Hf, at vacancies", "Light impurities in Hf, between the sites"], "method": "Plane-wave PAW DFT in VASP 6.6.1, in a neutral periodic cell of the ideal crystal, of fixed size, with no spin–orbit coupling. The supercells have no spin, though PBEsol tested the guest's main structures for a moment. The learned potentials PET-MAD-S 1.6 and PET-OMat-S 1.0 proposed structures and shaped the optimiser's steps, and give none of the values. r²SCAN relaxed them with quicker settings: a coarse 2×2×2 k-mesh, a smearing of 0.2 eV, a cutoff of 400 eV, and softer PAW datasets, some with fewer semicore shells. Those also gave the guest's force constants, by central differences with the host held still. Its final energies are single points at 500 eV, with the recommended or harder datasets, on a 5×5×4 mesh in the coarse mesh's density (Harris's energy), extrapolated from a smearing of 0.1 eV to none. For those each structure was given any symmetry that it had within 0.1 Å, and stretched to those datasets' lattice, which was relaxed at 800 eV. r²SCAN+rVV10, PBEsol and RPBE gave single points at those structures on the coarse mesh, stretched to each one's own lattice (for r²SCAN+rVV10 only to first order, by the pressure), and take r²SCAN's correction for the mesh and its force constants. Each relaxed its own gases and elements.", "search": "Each potential relaxed the guest from starts all over the crystal and within 2.8 Å of each vacancy, and shook the lowest forms. r²SCAN screened the unlike low ones by single points, and relaxed the likeliest. A lower form can be missed, and the guest meets no other defect or guest. Twenty random cases were searched again, harder and from another seed but with the same potentials. They gave no lower interstitial, and one trap that was 0.04 eV lower. ", "definitions": "A solution energy is that of putting one guest atom in the crystal, in the lowest form found, and is positive where that costs energy. It's static unless it has the zero-point energies, of the guest and the gas alone. At a vacancy the guest may take the empty site or lie beside it, and the removed atom joins the host. A binding energy is that gained when an interstitial guest meets a vacancy that is already there. A solubility is the guests per host atom in equilibrium with 1 bar of each named gas, for an ideal gas and guests that don't meet. Above about −2 it only says how far the guest's activity must fall for the solution to be dilute, and any compound that the guest forms with the host would cap it. Values at a temperature count the guest's own harmonic vibrations and its equivalent places, but not the host's vibrations, expansion, melting or changes of phase, which can be worth a decade or two. A relaxation volume is the defect's swelling of the crystal at a fixed shape: the rise in the cell's pressure times its volume, over the bulk modulus for an even scaling of the perfect crystal. A free crystal's can differ much where the crystal is anisotropic or its atoms shift under pressure, and a small one even in sign. The strain energy is roughly what the even swelling would release, and hasn't been taken off.", "known_errors": "The main method was set against measurements of B, C, N or O in metals, few of which are the metals of chips: 4 heats of solution were off by 35% on average (0.32 eV, at worst 0.76, and 1 too high), and their changes between hosts by 29%, with the right sign in 3 of the 3 large ones; 3 heats of solution under −2 eV were off by 3% on average (0.18 eV, at worst 0.25, and 2 too high), and their changes between hosts by 15%, with the right sign in 2 of the 2 large ones; 3 solubilities were off by 1.6 decades on average (at worst 1.6, and 1 too high). That missed our marks for the heats of solution. Any other quantity here is unchecked. In tests, a still finer mesh moved solution and binding energies by up to 0.07 eV (6%) in eight cases, harder datasets at 600 eV by up to 0.04 eV (1%) in six, and a self-consistent density moved five solution energies by up to 0.03 eV (1%). Seventeen metals' vacancies were within 3% of a second program's. The fine mesh's own correction can be 0.6 eV (20 to 60%), so the other methods, which borrow it, aren't wholly independent. The cell's size wasn't tested. Relaxation volumes come from the coarse mesh, and were up to 12% off for five interstitials, and probably about 20% for copper's vacancy, though one doubtful test gave 50%.", "host": {"name": "Hf", "structure": "hexagonal close-packed", "space_group": "P6_3/mmc (194)", "r²SCAN lattice constants, Å": [3.193, 3.193, 5.037], "r²SCAN bulk modulus, under a uniform stretch with no relaxation, GPa": 114, "supercell": "96 sites, about 13 Å or more from their images"}, "forms": {"as an interstitial": {"solution energy, eV": {"from α-rhombohedral B": {"static": {"r²SCAN": -0.66, "r²SCAN+rVV10": -0.63, "PBEsol": -0.41, "RPBE": -0.58}}, "from B₂H₆, leaving H₂": {"static": {"r²SCAN": -0.53, "r²SCAN+rVV10": -0.59, "PBEsol": -0.35, "RPBE": -0.44}, "with zero-point energies": {"r²SCAN": -0.86, "r²SCAN+rVV10": -0.93, "PBEsol": -0.68, "RPBE": -0.76}}}, "agreement": "r²SCAN, r²SCAN+rVV10, PBEsol and RPBE put the static solution energy from α-rhombohedral B from -0.66 to -0.41 eV, a spread of 38% of r²SCAN's value.", "log₁₀ of the solubility in this form": {"under B₂H₆ and H₂": {"100 °C": {"r²SCAN": 15.0, "r²SCAN+rVV10": 15.8, "PBEsol": 12.4, "RPBE": 13.6}, "400 °C": {"r²SCAN": 10.6, "r²SCAN+rVV10": 11.1, "PBEsol": 9.2, "RPBE": 9.8}, "800 °C": {"r²SCAN": 8.7, "r²SCAN+rVV10": 9.0, "PBEsol": 7.8, "RPBE": 8.2}}}, "r²SCAN's lowest form": {"form": "The guest lies 2.23 Å from the nearest site, which is one of Hf.", "guest's nearest atoms' distances, Å": {"Hf": [2.3, 2.3, 2.3, 2.3, 2.3, 2.3]}, "guest's Bader charge, e": -2.15, "guest's Bader volume, Å³": 14.8, "quanta of the guest's vibrations, meV": [71, 71, 74], "relaxation volume, Å³": 10.7, "strain energy of the fixed cell, eV": 0.02, "atoms around the guest (x y z from it, Å)": "Hf 0.00 1.87 -1.34; Hf -1.62 -0.93 -1.34; Hf 1.62 -0.93 -1.34; Hf -1.62 0.93 1.34; Hf 1.62 0.93 1.34; Hf 0.00 -1.87 1.34; Hf -3.21 1.86 -1.29; Hf 3.21 1.86 -1.29"}}, "at a vacancy": {"lone vacancy's formation energy, eV": {"r²SCAN": 2.55, "r²SCAN+rVV10": 2.66, "PBEsol": 2.36, "RPBE": 2.25}, "solution energy, with the making of the vacancy, eV": {"from α-rhombohedral B": {"static": {"r²SCAN": 1.93, "r²SCAN+rVV10": 2.08, "PBEsol": 2.01, "RPBE": 1.7}}, "from B₂H₆, leaving H₂": {"static": {"r²SCAN": 2.05, "r²SCAN+rVV10": 2.11, "PBEsol": 2.06, "RPBE": 1.84}, "with zero-point energies": {"r²SCAN": 1.72, "r²SCAN+rVV10": 1.78, "PBEsol": 1.74, "RPBE": 1.52}}}, "binding energy, eV": {"static": {"r²SCAN": -0.03, "r²SCAN+rVV10": -0.04, "PBEsol": -0.05, "RPBE": -0.03}, "with zero-point energies": {"r²SCAN": -0.03, "r²SCAN+rVV10": -0.04, "PBEsol": -0.05, "RPBE": -0.03}}, "agreement": "r²SCAN, r²SCAN+rVV10, PBEsol and RPBE put the static binding energy from -0.05 to -0.03 eV.", "note": "The guest is hardly bound, or repelled, at the places tried near that vacancy, and one further off may bind it more.", "log₁₀ of the solubility in this form, with vacancies in equilibrium": {"under B₂H₆ and H₂": {"100 °C": {"r²SCAN": -19.1, "r²SCAN+rVV10": -19.9, "PBEsol": -19.4, "RPBE": -16.4}, "400 °C": {"r²SCAN": -8.0, "r²SCAN+rVV10": -8.4, "PBEsol": -8.1, "RPBE": -6.5}, "800 °C": {"r²SCAN": -2.7, "r²SCAN+rVV10": -2.9, "PBEsol": -2.8, "RPBE": -1.8}}}, "in r²SCAN": {"form": "The guest lies 2.18 Å from the nearest site, which is one of Hf. Site with no atom of its own within 0.7 Å: Hf (3.8 Å from the guest).", "guest's nearest atoms' distances, Å": {"Hf": [2.26, 2.28, 2.28, 2.31, 2.32, 2.32]}, "guest's Bader charge, e": -2.19, "guest's Bader volume, Å³": 15.4, "quanta of the guest's vibrations, meV": [69, 73, 75], "relaxation volume, Å³": 3.7, "strain energy of the fixed cell, eV": 0.0, "atoms around the guest (x y z from it, Å)": "Hf 1.56 -0.90 -1.36; Hf -0.08 -1.90 1.26; Hf 1.60 1.02 1.26; Hf -1.65 0.95 1.30; Hf -1.66 -0.90 -1.35; Hf -0.05 1.89 -1.35; Hf 3.16 1.89 -1.35; Hf -0.05 -3.68 -1.35"}}}, "run_times": ["a perfect crystal, relaxed in r²SCAN in VASP, 4 runs (2 to 12 atoms): 111 to 417 s each on 32 vCPUs (AMD EPYC, Intel Xeon).", "a perfect crystal, relaxed in PBEsol in VASP, 3 runs (2 to 12 atoms): 123 to 209 s each on 32 vCPUs (AMD EPYC, Intel Xeon).", "a perfect crystal, relaxed in RPBE in VASP, 3 runs (2 to 12 atoms): 101 to 324 s each on 32 vCPUs (AMD EPYC).", "a perfect crystal, relaxed in r²SCAN+rVV10 in VASP, 3 runs (2 to 12 atoms): 176 to 400 s each on 32 vCPUs (AMD EPYC, Intel Xeon).", "a reference gas, relaxed in r²SCAN in VASP, with its vibrations, 2 runs (2 to 8 atoms): 197 to 926 s each on 16 vCPUs (AMD EPYC).", "a reference gas, relaxed in PBEsol in VASP, with its vibrations, 2 runs (2 to 8 atoms): 195 to 347 s each on 16 vCPUs (AMD EPYC).", "a reference gas, relaxed in RPBE in VASP, with its vibrations, 2 runs (2 to 8 atoms): 90 to 338 s each on 16 vCPUs (AMD EPYC).", "a reference gas, relaxed in r²SCAN+rVV10 in VASP, with its vibrations, 2 runs (2 to 8 atoms): 550 to 2,376 s each on 16 vCPUs (AMD EPYC).", "single points in r²SCAN and r²SCAN+rVV10 in VASP, with Bader charges by critic2, and r²SCAN's levels on the fine mesh, 6 runs (95 to 97 atoms): 4,509 to 11,296 s each on 32 vCPUs (AMD EPYC, Intel Xeon).", "a PBEsol single point in VASP, on the coarse mesh, 6 runs (95 to 97 atoms): 1,531 to 1,921 s each on 16 vCPUs (AMD EPYC, Intel Xeon).", "a RPBE single point in VASP, on the coarse mesh, 6 runs (95 to 97 atoms): 1,542 to 4,538 s each on 16 vCPUs (AMD EPYC, Intel Xeon).", "a search for forms and paths with the learned potential PET-MAD-S 1.6, which only proposes structures (97 atoms): 373 s on 8 vCPUs (AMD EPYC).", "a search for forms and paths with the learned potential PET-OMat-S 1.0, which only proposes structures (97 atoms): 274 s on 8 vCPUs (Intel Xeon).", "the choice of the next runs, with any further paths from the learned potential PET-MAD-S 1.6, 4 runs: 1 to 3 s each on 4 vCPUs (AMD EPYC).", "a r²SCAN single point in VASP, to screen a proposed structure, 16 runs (95 to 97 atoms): 724 to 5,358 s each on 16 vCPUs (AMD EPYC, Intel Xeon).", "a r²SCAN relaxation in VASP, with the guest's force constants, 2 runs (96 to 97 atoms): 3,190 to 4,622 s each on 32 vCPUs (AMD EPYC, Intel Xeon).", "a r²SCAN search for a saddle in VASP, with the guest's force constants and a descent to its ends, 2 runs (97 atoms): 7,963 to 10,108 s each on 32 vCPUs (AMD EPYC).", "PBEsol single points in VASP, with and without spin, 3 runs (96 to 97 atoms): 1,975 to 2,611 s each on 16 vCPUs (AMD EPYC).", "a search for single sites' forms with the learned potential PET-MAD-S 1.6, which only proposes structures (95 atoms): 91 s on 4 vCPUs (AMD EPYC).", "a search for single sites' forms with the learned potential PET-OMat-S 1.0, which only proposes structures (95 atoms): 78 s on 4 vCPUs (AMD EPYC).", "a r²SCAN relaxation in VASP (95 atoms): 1,118 s on 32 vCPUs (AMD EPYC).", "a search for the guest's forms at a vacancy with the learned potential PET-MAD-S 1.6, which only proposes structures (96 atoms): 175 s on 8 vCPUs (AMD EPYC).", "a search for the guest's forms at a vacancy with the learned potential PET-OMat-S 1.0, which only proposes structures (96 atoms): 104 s on 8 vCPUs (Intel Xeon)."]}